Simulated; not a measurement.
{"series": "Local modes of an interstitial H paired with another defect, in hafnon, HfSiO₄", "what_changes": "the partner, with the pair's charge", "about": "These values are gathered from the members' own records, and the series may have further members that aren't given here. A pair of members is compared in the methods that have both. The methods disagree on it if two put it in opposite orders, each by more than any stated margin, and it's otherwise too close to tell if one is within that margin. Signs are counted likewise. A percentage is null where the mean size is within the margin. Agreement between methods doesn't show that they're right.", "quantities": [{"quantity": "the harmonic wavenumber of the highest local vibrational mode of the defect's light atoms and their neighbours, in cm⁻¹", "methods_and_checks": ["Plane-wave PAW DFT in VASP, by finite displacements, in cells of 64 to 224 sites. Each method relaxes the defect itself, on one fixed lattice. A mode counts as local only outside the host's phonon bands, so a defect with none may still vibrate faster than one whose mode lies in a gap between them. Another method's value is for the mode that is highest in r²SCAN, though it may not be that method's own highest. It's r²SCAN's value times their ratio, which may be from a smaller cell or fewer k-points. A small v is a vacancy. For modes of H, r²SCAN passed a check against 43 measured lines, mostly stretches, in Si, Ge, III–V and II–VI compounds and oxides. Taking the anharmonic fundamental where one is given, it was 3.3% off on average and 12% at worst, and its changes between defects in one host were 15% off, with the right sign in all 61 that were over 3%. Ten of those stretches have only a harmonic value, which was 5% too high on average. With the same anharmonic shifts, HSE06 was about 4% off (mostly too high), PBEsol 6% (mostly too low) and RPBE 3%."], "members": [{"member": "v_Hf–H_i(-1)", "note": "In r²SCAN it lies 215% above the host's phonon bands. The light atom with the largest share is H (94%), which is nearest to O at 0.98 Å.", "r²SCAN": 3521.0, "HSE06": 3595.0, "PBEsol": 3308.0, "RPBE": 3433.0}, {"member": "v_Hf–H_i(-3)", "note": "In r²SCAN it lies 220% above the host's phonon bands. The light atom with the largest share is H (94%), which is nearest to O at 0.98 Å.", "r²SCAN": 3574.0, "HSE06": 3642.0, "PBEsol": 3337.0, "RPBE": 3464.0}, {"member": "v_O–H_i(+1)", "note": "In r²SCAN it lies 83% above the host's phonon bands. The light atom with the largest share is H (98%), which is nearest to Si at 1.52 Å and Hf at 2.30 Å. The H is substitutional.", "r²SCAN": 2044.0, "HSE06": 2050.0, "PBEsol": 1972.0, "RPBE": 2053.0}, {"member": "v_O–H_i(-1)", "note": "In r²SCAN it lies 37% above the host's phonon bands. The light atom with the largest share is H (98%), which is nearest to Hf at 1.92 Å and Hf at 2.02 Å.", "r²SCAN": 1529.0, "HSE06": 1560.0, "PBEsol": 1442.0, "RPBE": 1502.0}, {"member": "v_O–H_i(-2)", "note": "In r²SCAN it lies 54% above the host's phonon bands. The light atom with the largest share is H (99%), which is nearest to Hf at 1.86 Å and Si at 1.99 Å.", "r²SCAN": 1723.0, "HSE06": 1754.0, "PBEsol": 1649.0, "RPBE": 1668.0}, {"member": "v_O–H_i(-3)", "note": "In r²SCAN it lies 52% above the host's phonon bands. The light atom with the largest share is H (99%), which is nearest to Si at 1.74 Å and Hf at 1.86 Å.", "r²SCAN": 1700.0, "HSE06": 1709.0, "PBEsol": 1626.0, "RPBE": 1644.0}, {"member": "v_Si–H_i(-3)", "note": "In r²SCAN it lies 207% above the host's phonon bands. The light atom with the largest share is H (94%), which is nearest to O at 0.98 Å.", "r²SCAN": 3431.0, "HSE06": 3520.0, "PBEsol": 3060.0, "RPBE": 3171.0}, {"member": "H_i–H_i(-2)", "note": "In r²SCAN it lies 91% above the host's phonon bands. The light atom with the largest share is H (49%), which is nearest to Si at 1.56 Å and Si at 1.71 Å.", "r²SCAN": 2135.0, "HSE06": 2150.0, "PBEsol": 2090.0, "RPBE": 2105.0}, {"member": "H_i–H_i(0)", "note": "In r²SCAN it lies 299% above the host's phonon bands. The light atom with the largest share is H (50%), which is nearest to H at 0.73 Å and Hf at 2.21 Å.", "r²SCAN": 4457.0, "HSE06": 4466.0, "PBEsol": 4142.0, "RPBE": 4369.0}, {"member": "B_Si–H_i(0)", "note": "In r²SCAN it lies 226% above the host's phonon bands. The light atom with the largest share is H (94%), which is nearest to O at 0.97 Å and Hf at 2.54 Å.", "r²SCAN": 3646.0, "HSE06": 3716.0, "PBEsol": 3407.0}, {"member": "N_O–H_i(+2)", "note": "In r²SCAN it lies 194% above the host's phonon bands. The light atom with the largest share is H (94%), which is nearest to N at 1.03 Å.", "r²SCAN": 3284.0, "HSE06": 3331.0, "PBEsol": 3105.0, "RPBE": 3214.0}, {"member": "N_O–H_i(0)", "note": "In r²SCAN it lies 201% above the host's phonon bands. The light atom with the largest share is H (94%), which is nearest to N at 1.03 Å and Hf at 2.39 Å.", "r²SCAN": 3366.0, "HSE06": 3400.0, "PBEsol": 3210.0, "RPBE": 3304.0}, {"member": "F_O–H_i(0)", "note": "In r²SCAN it lies 111% above the host's phonon bands. The light atom with the largest share is H (97%), which is nearest to Si at 1.45 Å.", "r²SCAN": 2357.0, "HSE06": 2372.0, "PBEsol": 2204.0, "RPBE": 2283.0}, {"member": "Al_Si–H_i(0)", "note": "In r²SCAN it lies 203% above the host's phonon bands. The light atom with the largest share is H (94%), which is nearest to O at 0.98 Å and Hf at 2.48 Å.", "r²SCAN": 3384.0, "HSE06": 3459.0, "PBEsol": 3115.0, "RPBE": 3254.0}, {"member": "Si_Hf–H_i(+1)", "note": "In r²SCAN it lies 180% above the host's phonon bands. The light atom with the largest share is H (94%), which is nearest to O at 1.00 Å.", "r²SCAN": 3131.0, "HSE06": 3231.0, "PBEsol": 2643.0, "RPBE": 2900.0}, {"member": "Si_Hf–H_i(-1)", "note": "In r²SCAN it lies 144% above the host's phonon bands. The light atom with the largest share is H (96%), which is nearest to Si at 1.39 Å.", "r²SCAN": 2730.0, "HSE06": 2712.0, "PBEsol": 2538.0, "RPBE": 2666.0}, {"member": "P_Si–H_i(-2)", "note": "In r²SCAN it lies 84% above the host's phonon bands. The light atom with the largest share is H (97%), which is nearest to Si at 1.56 Å and Si at 1.74 Å. Its form may be metastable in r²SCAN.", "r²SCAN": 2059.0, "HSE06": 2080.0, "PBEsol": 2006.0, "RPBE": 2022.0}, {"member": "P_Si–H_i(0)", "note": "In r²SCAN it lies 134% above the host's phonon bands. The light atom with the largest share is H (98%), which is nearest to P at 1.39 Å.", "r²SCAN": 2618.0, "HSE06": 2654.0, "PBEsol": 2506.0, "RPBE": 2564.0}, {"member": "Ti_Hf–H_i(+1)", "note": "In r²SCAN it lies 202% above the host's phonon bands. The light atom with the largest share is H (94%), which is nearest to O at 0.99 Å.", "r²SCAN": 3369.0, "HSE06": 3444.0, "PBEsol": 3097.0, "RPBE": 3239.0}, {"member": "Ti_Hf–H_i(0)", "note": "In r²SCAN it lies 204% above the host's phonon bands. The light atom with the largest share is H (94%), which is nearest to O at 0.99 Å.", "r²SCAN": 3400.0, "HSE06": 3469.0, "PBEsol": 3155.0, "RPBE": 3286.0}, {"member": "Y_Hf–H_i(0)", "note": "In r²SCAN it lies 193% above the host's phonon bands. The light atom with the largest share is H (94%), which is nearest to O at 0.99 Å and Y at 2.53 Å.", "r²SCAN": 3271.0, "HSE06": 3352.0, "PBEsol": 2938.0, "RPBE": 3108.0}, {"member": "La_Hf–H_i(0)", "note": "In r²SCAN it lies 189% above the host's phonon bands. The light atom with the largest share is H (94%), which is nearest to O at 0.99 Å.", "r²SCAN": 3227.0, "HSE06": 3346.0, "PBEsol": 2823.0, "RPBE": 2995.0}], "agreement": {"margin": 10.0, "all methods": {"on_each_member's_sign": {"agree": 22, "disagree": 0}, "on_each_pair's_order": {"agree": 216, "disagree": 11, "too_close_to_tell": 4}}, "HSE06 against r²SCAN": {"on_each_member's_sign": {"agree": 22, "disagree": 0}, "on_each_pair's_order": {"agree": 226, "disagree": 2, "too_close_to_tell": 3}, "mean_difference": 48.0, "mean_absolute_difference_as_percent_of_the_mean_size": 1.7, "mean_absolute_difference_in_changes_between_members_as_percent_of_their_mean_size": 4.8}, "PBEsol against r²SCAN": {"on_each_member's_sign": {"agree": 22, "disagree": 0}, "on_each_pair's_order": {"agree": 221, "disagree": 7, "too_close_to_tell": 3}, "mean_difference": -208.0, "mean_absolute_difference_as_percent_of_the_mean_size": 7.2, "mean_absolute_difference_in_changes_between_members_as_percent_of_their_mean_size": 16.2}, "RPBE against r²SCAN": {"on_each_member's_sign": {"agree": 21, "disagree": 0}, "on_each_pair's_order": {"agree": 201, "disagree": 8, "too_close_to_tell": 1}, "mean_difference": -98.4, "mean_absolute_difference_as_percent_of_the_mean_size": 3.5, "mean_absolute_difference_in_changes_between_members_as_percent_of_their_mean_size": 9.0}}}]}